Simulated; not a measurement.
{"material": "Pm-3m LaPb₃(100) on R-3c IrF₃(10-11)", "family": "metals on semiconductors and insulators", "design": {"substrate": "IrF3", "film": "LaPb3", "fit": 1}, "method": "One abrupt interface between two stoichiometric slabs in vacuum, at 0 K, with the film strained to the substrate. Indices are on the axes of each space group's standard setting. Each crystal was relaxed beforehand in r²SCAN+rVV10 in VASP. The learned potential PET-MAD ranked its faces and endings, and with D3 chose the arrangement, and but for magnetic metals and some other magnets set the film's thinning and inner displacements and each slab's far face, which DFT holds as they are. r²SCAN+rVV10 in our DFT code (PAW, 480 eV, dipole correction) relaxed up to 6 Å on each side of the interface, and the same atoms of each slab alone, for up to three pairs of endings. The values are those of the pair with the highest work of separation less the cost of its two cuts, which is the potential's less what the bare slabs gain in DFT. That pair's bare substrate is then looked up in a table, made once beforehand, of the slabs that this library's calculations relaxed for the same cut of that face. The lowest in the same cell and on the same k-mesh is taken, unless one on another mesh, or in a smaller cell that tiles this one, is clearly lower. Any with more paired anions is passed over. The table's slab is run as it stands, in this cell and on this k-mesh, and here it's 0.49 J/m² lower than the search's own. So the work of separation, the substrate's bare levels and the dipole are that slab's. The bare film is the search's own, and may not be its lowest. The field that carries the joined cell's band edges to the interface is still fitted with the search's own slab. Band edges are those of the unstrained bulk crystals in HSE06, plus any spin–orbit shift, lined up by the atoms' potentials in each slab's middle, and followed to the interface along any field there. The spin–orbit shifts of IrF₃ are from r²SCAN in VASP.", "check_against_measurements": {"summary": "The barriers were compared with published measurements on 249 pairs, whatever face was measured and with a pair's two barriers related by its measured gap, and were 0.45 eV off for electrons and 0.53 for holes (root mean square), with the largest misses on wide gaps. Their differences between two substrates under one metal beat predicting none, though for electrons only narrowly without the gaps of over 5 eV, but those between two metals on one substrate didn't: they were 0.44 eV off against 0.38, though 70% of those measured at 0.2 eV or more had the right sign. The works were compared with those of 62 pairs, mostly from liquid drops on ceramics or glass and then raised by 28% (the median by which the solid metals' calculated surface energies exceed their liquids' measured surface tensions), and were 0.76 J/m² too high on average, most of all on nitrides, SiC and diamond, and their differences were worse than predicting none (1.04 against 0.54 J/m²). The dipole is unchecked. Where two metals' barriers were calculated to differ by 0.65 eV or more, the measured difference was typically a third of that, so a ranking of metals is the calculation's, and may not hold in real contacts. The 25 electron barriers that were calculated at 0.6 eV or less, with 1.5 eV or more for holes, were 0.5 eV too low on average. About a fifth of the library was added after this comparison: most of its magnets, ordered alloys and semimetals, every crystal of over 24 atoms, and those with Pr, Nd or a noble gas. Eleven electron barriers with those metals, seven of them Cr's, were then 0.77 eV off, or 0.43 without Cr on BN, which was 2.2 eV too low. Three more were stopped unfinished.", "properties": {"electron barrier": {"bar": "missed, with an error in a change of substrate of 0.63 eV, against a bar of 0.40 and 1.31 for predicting no change", "least_change_taken_as_resolved": "0.65 eV"}, "hole barrier": {"bar": "missed, with an error in a change of substrate of 0.80 eV, against a bar of 0.40 and 1.71 for predicting no change", "least_change_taken_as_resolved": "0.8 eV"}}, "failed": {"a barrier's change between two metals on one substrate": "an error of 0.44 eV, against a bar of 0.40 and 0.38 for predicting no change", "work of separation": "an error in a change of 1.04 J/m², against a bar of 0.45 and 0.54 for predicting no change"}}, "known_limit": "Against measurements of liquid metals on crystals with a gap, this method's works of separation did worse than predicting no change. They are those of ideal, clean faces, and can be many times the measured ones, above all on diamond, SiC and nitrides. Our DFT code often warns that a k-mesh, which is shifted off Γ, lacks the crystal's symmetry. For 107 bulk crystals with that warning, the HSE06 gaps were within 0.1 eV of VASP's. Its effect on the slabs is untested.", "warnings": ["Nothing tests how far the two crystals would react in time, or whether this interface could be grown. Other faces, endings or oxygen contents can give very different values."], "caution": "Some of these results are doubtful; see the notes after them.", "substrate": {"formula": "IrF3", "space_group": "R-3c", "lattice_lengths_A": [4.888, 4.888, 13.604], "face": "(10-11)", "cells_in_the_ending": 2, "outer_planes_before_relaxing": "IrF₂, F₂ at 1.0 Å, Ir₂F₂ at 1.9 Å, F₂ at 2.3 Å", "on_the_relaxed_bare_face": "each element's outermost atom lies at a depth of 0.0 Å for F and 1.2 Å for Ir", "hse06_gap_eV": 3.23, "r2scan_rvv10_gap_without_spin_orbit_coupling_eV": 1.74, "spin_orbit_coupling_included": true, "bare_ionisation_energy_eV": 8.14, "bare_electron_affinity_eV": 4.91}, "film": {"formula": "LaPb3", "space_group": "Pm-3m", "lattice_lengths_A": [4.921, 4.921, 4.921], "face": "(100)", "cells_in_the_ending": 1, "outer_planes_before_relaxing": "Pb₂, LaPb at 2.5 Å", "on_the_relaxed_bare_face": "each element's outermost atom lies at a depth of 0.0 Å for Pb and 2.8 Å for La", "note": "The lattice lengths are the unstrained crystal's, and the bare levels the strained film's.", "bare_work_function_eV": 4.15}, "fit": "2 cells of LaPb₃(100) on 2 of IrF₃(10-11), with [010] along [1-210], in 46.4 Å² and 96 atoms; the film is strained by −0.7% and −3.5% in the plane and +3.1% along its normal", "values": {"electron_barrier_eV": null, "hole_barrier_eV": null, "work_of_separation_J_per_m2": null, "shortest_distance_across_A": null, "interface_dipole_eV": null}, "standard_errors": {}, "definitions": {"electron_barrier_eV": "The substrate's conduction edge less the Fermi level.", "hole_barrier_eV": "The Fermi level less the substrate's valence edge.", "work_of_separation_J_per_m2": "The energy to part the interface into two relaxed slabs, with the film still strained.", "shortest_distance_across_A": "The shortest distance between an atom of the substrate and one of the film.", "interface_dipole_eV": "How far joining raises the film's levels against the substrate's, from where a common vacuum level puts them."}, "search": ["IrF₃(10-11) is made neutral by a partly filled outer plane, and ends, before relaxing and in 2 cells of its face, in IrF₂, F₂ at 1.0 Å, Ir₂F₂ at 1.9 Å, F₂ at 2.3 Å", "LaPb₃ ends, before relaxing and in one cell of its face, in Pb₂, LaPb at 2.5 Å"], "other_endings": [], "bonding": null, "structure": {"cell_A": [[4.888, 0.0, 0.0], [0.0, 9.498, 0.0], [0.0, 0.0, 46.08]], "symbols": "Ir F F F F F F Ir Ir F F F F F F Ir Ir F F F F F F Ir Ir F F F F F F Ir Ir F F F F F F Ir Ir F F F F F F Ir Ir F F F F F F Ir Ir F F F F F F Ir Ir F F F F F F Ir La Pb Pb Pb La Pb Pb Pb La Pb Pb Pb La Pb Pb Pb La Pb Pb Pb La Pb Pb Pb", "substrate_atoms": 72, "positions_from_the_learned_potential_A": [[0.39, 2.33, 7.81], [1.5, 0.59, 7.57], [3.88, 5.1, 7.44], [1.58, 3.02, 6.57], [3.3, 7.98, 8.04], [4.07, 1.02, 8.77], [1.37, 5.31, 8.43], [4.78, 4.27, 8.83], [2.49, 9.3, 9.11], [3.02, 3.44, 9.37], [0.91, 8.11, 9.42], [1.55, 1.19, 10.25], [4.14, 5.95, 10.09], [0.72, 3.77, 10.63], [3.31, 8.57, 10.78], [2.38, 2.75, 11.14], [0.04, 7.45, 11.11], [4.06, 1.67, 11.47], [1.69, 6.35, 11.42], [3.28, 4.25, 12.11], [0.88, 8.96, 12.17], [1.65, 2.07, 12.86], [4.1, 6.82, 12.86], [2.44, 5.72, 13.16], [4.89, 0.98, 13.16], [0.79, 4.63, 13.45], [3.23, 9.38, 13.45], [4.02, 2.48, 14.17], [1.58, 7.23, 14.17], [3.23, 5.07, 14.88], [0.79, 0.33, 14.88], [4.89, 3.98, 15.18], [2.44, 8.73, 15.18], [1.65, 2.88, 15.47], [4.1, 7.63, 15.47], [0.87, 5.48, 16.19], [3.31, 0.73, 16.19], [4.1, 3.33, 16.9], [1.65, 8.08, 16.9], [4.89, 6.98, 17.2], [2.44, 2.23, 17.2], [3.23, 5.89, 17.49], [0.79, 1.14, 17.49], [1.58, 3.74, 18.21], [4.02, 8.48, 18.21], [0.79, 6.33, 18.92], [3.23, 1.58, 18.92], [2.44, 5.24, 19.22], [4.89, 0.49, 19.22], [4.1, 4.14, 19.51], [1.65, 8.89, 19.51], [3.35, 6.7, 20.25], [0.83, 2.02, 20.22], [1.66, 4.57, 20.95], [4.09, 9.35, 20.94], [2.47, 8.21, 21.23], [4.86, 3.52, 21.27], [0.9, 7.0, 21.58], [3.19, 2.45, 21.56], [4.06, 4.98, 22.39], [1.57, 0.25, 22.15], [3.33, 7.58, 22.93], [0.73, 2.85, 23.0], [0.09, 6.51, 23.36], [2.38, 1.73, 23.24], [1.62, 5.43, 24.04], [4.01, 0.64, 23.6], [0.95, 8.02, 24.31], [3.11, 3.13, 24.45], [4.16, 6.29, 25.16], [1.61, 0.94, 24.91], [1.98, 4.33, 25.95], [2.01, 4.49, 39.3], [4.45, 2.11, 39.51], [2.02, 2.12, 36.95], [4.47, 4.49, 36.97], [2.02, 4.49, 34.47], [4.47, 2.11, 34.47], [2.02, 2.11, 31.93], [4.47, 4.49, 31.93], [2.04, 4.59, 29.45], [4.48, 2.06, 29.36], [2.04, 1.96, 27.2], [4.46, 4.46, 27.01], [2.01, 9.24, 39.3], [4.45, 6.86, 39.51], [2.02, 6.86, 36.95], [4.47, 9.24, 36.97], [2.02, 9.24, 34.47], [4.47, 6.86, 34.47], [2.02, 6.86, 31.93], [4.47, 9.24, 31.93], [2.01, 9.18, 29.54], [4.45, 6.97, 29.06], [1.98, 6.96, 26.75], [4.44, 9.31, 25.65]], "relaxed_positions_A": [[0.39, 2.33, 7.81], [1.5, 0.59, 7.57], [3.88, 5.1, 7.44], [1.58, 3.02, 6.57], [3.3, 7.98, 8.04], [4.07, 1.02, 8.77], [1.37, 5.31, 8.43], [4.78, 4.27, 8.83], [2.49, 9.3, 9.11], [3.02, 3.44, 9.37], [0.91, 8.11, 9.42], [1.55, 1.19, 10.25], [4.14, 5.95, 10.09], [0.72, 3.77, 10.63], [3.31, 8.57, 10.78], [2.38, 2.75, 11.14], [0.04, 7.45, 11.11], [4.06, 1.67, 11.47], [1.69, 6.35, 11.42], [3.28, 4.25, 12.11], [0.88, 8.96, 12.17], [1.65, 2.07, 12.86], [4.1, 6.82, 12.86], [2.44, 5.72, 13.16], [4.89, 0.98, 13.16], [0.79, 4.63, 13.45], [3.23, 9.38, 13.45], [4.02, 2.48, 14.17], [1.58, 7.23, 14.17], [3.23, 5.07, 14.88], [0.79, 0.33, 14.88], [4.89, 3.98, 15.18], [2.44, 8.73, 15.18], [1.65, 2.88, 15.47], [4.1, 7.63, 15.47], [0.87, 5.48, 16.19], [3.31, 0.73, 16.19], [4.1, 3.33, 16.9], [1.65, 8.08, 16.9], [4.89, 6.98, 17.2], [2.44, 2.23, 17.2], [3.23, 5.89, 17.49], [0.79, 1.14, 17.49], [1.58, 3.74, 18.21], [4.02, 8.48, 18.21], [0.79, 6.33, 18.92], [3.23, 1.58, 18.92], [2.44, 5.24, 19.22], [4.89, 0.49, 19.22], [4.1, 4.14, 19.51], [1.65, 8.89, 19.51], [3.35, 6.7, 20.24], [0.82, 2.03, 20.22], [1.66, 4.57, 20.96], [4.09, 9.36, 20.94], [2.48, 8.21, 21.22], [4.86, 3.52, 21.27], [0.89, 7.01, 21.53], [3.18, 2.46, 21.54], [4.07, 5.0, 22.39], [1.57, 0.25, 22.13], [3.36, 7.6, 22.92], [0.73, 2.87, 23.01], [0.13, 6.51, 23.33], [2.37, 1.74, 23.22], [1.68, 5.44, 24.01], [4.0, 0.66, 23.56], [1.0, 8.04, 24.26], [3.08, 3.17, 24.42], [4.22, 6.32, 25.14], [1.57, 0.96, 24.89], [1.97, 4.35, 25.91], [1.99, 4.51, 39.35], [4.43, 2.13, 39.56], [2.0, 2.13, 37.0], [4.44, 4.51, 37.03], [2.0, 4.51, 34.52], [4.44, 2.13, 34.52], [2.0, 2.13, 31.99], [4.44, 4.51, 31.99], [2.02, 4.58, 29.51], [4.45, 2.13, 29.39], [1.98, 1.97, 27.16], [4.44, 4.45, 26.99], [1.99, 9.26, 39.35], [4.43, 6.88, 39.56], [2.0, 6.88, 37.0], [4.44, 9.26, 37.03], [2.0, 9.26, 34.52], [4.44, 6.88, 34.52], [2.0, 6.88, 31.99], [4.44, 9.26, 31.99], [2.0, 9.22, 29.54], [4.44, 6.94, 29.07], [1.97, 6.95, 26.81], [4.42, 9.24, 25.55]], "largest_force_eV_per_A": 0.024}, "notes_on_the_results": {"warnings": ["The slab of IrF₃ carries a field. The values are less sure for that.", "Alone, the slab of IrF₃ has states deep in its gap, as a face that isn't fully reconstructed does. Its bare levels, the dipole and the work may therefore be far from a real surface's, and so may the line-up where the crystals hardly bond.", "The joined cell has rearranged, moving an atom of Pb in LaPb₃ by 1.4 Å, and another search could end elsewhere.", "Alone, the slab of IrF₃ has rearranged, moving an atom of F by 1.9 Å. Its bare levels are that slab's, and the work is measured against it.", "The method joins the film to the table's slab again only where under 0.5 J/m² of work is left, so this joined cell is the search's own, and may not be the lowest. A lower one would have a higher work, and could have another line-up and dipole.", "The comparison with measurements had each search's own bare slabs and joined cell, so it doesn't test a work that is found this way."], "why_null": "Values of electron_barrier_eV, hole_barrier_eV, work_of_separation_J_per_m2, shortest_distance_across_A, interface_dipole_eV and bonding that aren't known to be sound are left out."}, "run_times": ["structure search with the learned potential PET-MAD and D3 (96 atoms): 416 s on 16 vCPUs (AMD EPYC).", "r²SCAN+rVV10 potentials and edges of a bulk crystal in our DFT code (8 atoms): 5 s on 16 vCPUs (AMD EPYC).", "HSE06 band edges of a bulk crystal in our DFT code (8 atoms): 9 s on 16 vCPUs (AMD EPYC).", "r²SCAN+rVV10 relaxation of a slab in our DFT code, 3 runs (24 to 96 atoms): 126 to 208 s each on 16 vCPUs (Intel Xeon).", "r²SCAN+rVV10 single point of a slab in our DFT code, 3 runs (24 to 96 atoms): 56 to 287 s each on 16 vCPUs (Intel Xeon).", "r²SCAN+rVV10 single point of the table's slab in our DFT code (72 atoms): 110 s on 16 vCPUs (Intel Xeon).", "HSE06 band edges of IrF₃, at listed points and over the zone, in our DFT code (8 atoms): 14 s on 16 vCPUs (Intel Xeon)."]}